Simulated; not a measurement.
{"series": "Adsorption of compounds of Ti on amorphous InGaZnO₄ with 6.9 OH per nm²", "what_changes": "the ligands", "about": "These values are gathered from the members' own records, and the series may have further members that aren't given here. A pair of members is compared in the methods that have both. The methods disagree on it if two put it in opposite orders, each by more than any stated margin, and it's otherwise too close to tell if one is within that margin. Signs are counted likewise. A percentage is null where the mean size is within the margin. Agreement between methods doesn't show that they're right.", "quantities": [{"quantity": "adsorption energy, in eV", "methods_and_checks": ["Plane-wave PAW DFT, with one adsorbate in a periodic slab's cell. A learned potential proposed the poses, r²SCAN+rVV10 relaxed the best, and the other functionals took its lowest structure, which they relaxed again on metals and left as it was elsewhere, so another form may be lower in them. Each value is for the lowest structure found in which the adsorbate stays whole, counted from the clean slab and the free adsorbate, and is negative for binding. A member that reacted in every start, or in effect in its lowest structure, is missing. Reactions weren't searched for and no barrier was calculated, so a member with no remark on a lower product may be only metastable too. Members can also differ in their cell, as each one's coverage shows, and unlike surfaces in their slab's thickness and in how fully they're ended."], "members": [{"member": "TiCl4", "note": "0.9 per nm²; Ti bonded to the surface's O at 1.69 Å, hydrogen-bonded, with 1 In–O, 1 Zn–O and 1 O–H bonds of the slab opened; counted from a metastable form of the clean slab; its class is unchecked against measurements", "r²SCAN+rVV10": -2.35, "rev-vdW-DF2": -1.92, "RPBE-D3": -1.94, "HSE06-D3": -2.52, "ωB97M-V": -2.41}, {"member": "Ti(NMe2)4", "note": "0.9 per nm²; Ti bonded to the surface's O at 2.07 Å, hydrogen-bonded; counted from a metastable form of the clean slab; its class is unchecked against measurements", "r²SCAN+rVV10": -2.31, "rev-vdW-DF2": -1.88, "RPBE-D3": -2.02, "HSE06-D3": -2.18, "ωB97M-V": -2.27}, {"member": "Ti(OiPr)4", "note": "0.4 per nm²; Ti bonded to the surface's O at 1.88 Å, hydrogen-bonded, with 1 Ti–O bond much stretched, with 1 Ga–O bond of the slab opened; counted from a metastable form of the clean slab; its class is unchecked against measurements; its own record has a doubt", "r²SCAN+rVV10": -2.69, "rev-vdW-DF2": -2.29, "RPBE-D3": -2.36, "HSE06-D3": -2.6, "ωB97M-V": -2.71}], "agreement": {"margin": 0.05, "all methods": {"on_each_member's_sign": {"agree": 3, "disagree": 0}, "on_each_pair's_order": {"agree": 2, "disagree": 1}}, "rev-vdW-DF2 against r²SCAN+rVV10": {"on_each_member's_sign": {"agree": 3, "disagree": 0}, "on_each_pair's_order": {"agree": 2, "disagree": 0, "too_close_to_tell": 1}, "mean_difference": 0.42, "mean_absolute_difference_as_percent_of_the_mean_size": 17.1, "mean_absolute_difference_in_changes_between_members_as_percent_of_their_mean_size": 7.9}, "RPBE-D3 against r²SCAN+rVV10": {"on_each_member's_sign": {"agree": 3, "disagree": 0}, "on_each_pair's_order": {"agree": 2, "disagree": 0, "too_close_to_tell": 1}, "mean_difference": 0.343, "mean_absolute_difference_as_percent_of_the_mean_size": 14.0, "mean_absolute_difference_in_changes_between_members_as_percent_of_their_mean_size": 31.6}, "HSE06-D3 against r²SCAN+rVV10": {"on_each_member's_sign": {"agree": 3, "disagree": 0}, "on_each_pair's_order": {"agree": 2, "disagree": 0, "too_close_to_tell": 1}, "mean_difference": 0.0167, "mean_absolute_difference_as_percent_of_the_mean_size": 5.3, "mean_absolute_difference_in_changes_between_members_as_percent_of_their_mean_size": 78.9}, "ωB97M-V against r²SCAN+rVV10": {"on_each_member's_sign": {"agree": 3, "disagree": 0}, "on_each_pair's_order": {"agree": 2, "disagree": 0, "too_close_to_tell": 1}, "mean_difference": -0.0133, "mean_absolute_difference_as_percent_of_the_mean_size": 1.6, "mean_absolute_difference_in_changes_between_members_as_percent_of_their_mean_size": 26.3}}}]}